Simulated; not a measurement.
{"material": "I-43m Li₃NbO₄(100) on Pnma Cs₂S(001)", "family": "junctions of semiconductors and insulators", "design": {"substrate": "Cs2S", "film": "Li3NbO4", "fit": 1}, "method": "One abrupt interface between two stoichiometric slabs in vacuum, at 0 K, with the film strained to the substrate. Indices are on the axes of each space group's standard setting. Each crystal was relaxed beforehand in r²SCAN+rVV10 in VASP. The learned potential PET-MAD ranked its faces and endings, and with D3 chose the arrangement, and but for magnetic metals and some other magnets set the film's thinning and inner displacements and each slab's far face, which DFT holds as they are. r²SCAN+rVV10 in our DFT code (PAW, 480 eV, dipole correction) relaxed up to 6 Å on each side of the interface, and the same atoms of each slab alone, for up to three pairs of endings. The values are those of the pair with the highest work of separation less the cost of its two cuts, which is the potential's less what the bare slabs gain in DFT. Band edges are those of the unstrained bulk crystals in HSE06, plus any spin–orbit shift from r²SCAN in VASP, lined up by the atoms' potentials in each slab's middle, and followed to the interface along any field there.", "check_against_measurements": {"summary": "The valence offsets were compared with published measurements on 103 pairs, whatever face was measured, and the conduction offsets on 40, many of them derived from measured gaps. They were 0.91 and 0.93 eV off (root mean square). Half of the valence offsets were within 0.38 eV, but 19 missed by over 1 eV, and the worst by 3.9 eV. Sorted afterwards, those with a face that is said to be made neutral by a partly filled plane, or with a warning of a field, did no better than predicting no change, and those with a gap of over 6 eV were about 1.2 eV off. The work and the dipole are unchecked. About a fifth of the library was added after this comparison: most of its magnets, ordered alloys and semimetals, every crystal of over 24 atoms, and those with Pr, Nd or a noble gas.", "properties": {"valence offset": {"bar": "missed, with a mean error in a change of 0.92 eV, against a bar of 0.35 and 1.76 for predicting no change", "least_change_taken_as_resolved": "0.95 eV"}, "conduction offset": {"bar": "missed, with a mean error in a change of 0.70 eV, against a bar of 0.35 and 1.42 for predicting no change", "least_change_taken_as_resolved": "0.95 eV"}}}, "warnings": ["Only those faces of Li₃NbO₄ that have small cells were tried, so it may have one of lower energy.", "Nothing tests how far the two crystals would react in time, or whether this interface could be grown. Other faces, endings or oxygen contents can give very different values."], "substrate": {"formula": "Cs2S", "space_group": "Pnma", "lattice_lengths_A": [8.469, 5.354, 10.415], "face": "(001)", "cells_in_the_ending": 1, "outer_planes_before_relaxing": "Cs, S at 0.7 Å, Cs at 1.1 Å, Cs at 2.6 Å", "on_the_relaxed_bare_face": "each element's outermost atom lies at a depth of 0.0 Å for Cs and 0.9 Å for S", "hse06_gap_eV": 3.22, "r2scan_rvv10_gap_without_spin_orbit_coupling_eV": 2.75, "spin_orbit_coupling_included": true, "bare_ionisation_energy_eV": 3.38, "bare_electron_affinity_eV": 0.17}, "film": {"formula": "Li3NbO4", "space_group": "I-43m", "lattice_lengths_A": [8.359, 8.359, 8.359], "face": "(100)", "cells_in_the_ending": 1, "outer_planes_before_relaxing": "Li₆Nb₂O₈, Li₆Nb₂O₈ at 2.3 Å", "on_the_relaxed_bare_face": "each element's outermost atom lies at a depth of 0.0 Å for O, 0.1 Å for Li and 0.4 Å for Nb", "note": "The lattice lengths are the unstrained crystal's, and the bare levels the strained film's.", "hse06_gap_eV": 5.48, "r2scan_rvv10_gap_without_spin_orbit_coupling_eV": 4.44, "spin_orbit_coupling_included": true, "bare_ionisation_energy_eV": 7.27, "bare_electron_affinity_eV": 1.78}, "fit": "2 cells of Li₃NbO₄(100) on 3 of Cs₂S(001), with [010] along [100], in 136.0 Å² and 392 atoms; the film is strained by +1.3% and −3.9% in the plane and +1.7% along its normal", "values": {"valence_offset_eV": -2.54, "conduction_offset_eV": -0.28, "work_of_separation_J_per_m2": 0.41, "shortest_distance_across_A": 2.61, "interface_dipole_eV": 1.34, "alignment": "staggered (type II), with the lower conduction edge in Li₃NbO₄ and the higher valence edge in Cs₂S"}, "standard_errors": {}, "definitions": {"valence_offset_eV": "The film's valence edge less the substrate's.", "conduction_offset_eV": "The film's conduction edge less the substrate's.", "work_of_separation_J_per_m2": "The energy to part the interface into two relaxed slabs, with the film still strained.", "shortest_distance_across_A": "The shortest distance between an atom of the substrate and one of the film.", "interface_dipole_eV": "How far joining raises the film's levels against the substrate's, from where a common vacuum level puts them."}, "search": ["the learned potential PET-MAD, with D3's dispersion, relaxed 32 placings, and has a work of separation of 0.54 J/m² for this one", "Cs₂S ends, before relaxing and in one cell of its face, in Cs, S at 0.7 Å, Cs at 1.1 Å, Cs at 2.6 Å", "Li₃NbO₄ ends, before relaxing and in one cell of its face, in Li₆Nb₂O₈, Li₆Nb₂O₈ at 2.3 Å"], "other_endings": [], "bonding": "shortest distance across 2.61 Å (Nb–S, the film's atom first); contacts within 1.17 times their covalent radii and 0.7 Å of both atoms' shortest: Nb–S 1.5 per nm² at 2.61–2.67 Å, O–Cs 8.1 per nm² at 2.89–3.60 Å, Li–Cs 9.6 per nm² at 2.90–4.00 Å, Nb–Cs 0.7 per nm² at 3.27 Å", "structure": {"cell_A": [[0.0, 8.469, 0.0], [-16.062, 0.0, 0.0], [0.0, 0.0, 56.0]], "symbols": "Cs S Cs Cs S Cs Cs S Cs Cs S Cs Cs S Cs Cs S Cs Cs S Cs Cs S Cs Cs S Cs Cs S Cs Cs S Cs Cs S Cs Cs S Cs Cs S Cs Cs S Cs Cs S Cs Cs S Cs Cs S Cs Cs S Cs Cs S Cs Cs S Cs Cs S Cs Cs S Cs Cs S Cs Li Li O O Li Li Li Li O O O O O O Nb Nb Nb Nb O O O O O O Li Li Li Li O O Li Li Li Li O O Li Li Li Li O O O O O O Nb Nb Nb Nb O O O O O O Li Li Li Li O O Li Li Li Li O O Li Li Li Li O O O O O O Nb Nb Nb Nb O O O O O O Li Li Li Li O O Li Li Li Li O O Li Li Li Li O O O O O O Nb Nb Nb Nb O O O O O O Li Li Li Li O O Li Li Li Li O O Li Li Li Li O O O O O O Nb Nb Nb Nb O O O O O O Li Li Li Li O O Li Li Li Li O O Li Li Li Li O O O O O O Nb Nb Nb Nb O O O O O O Li Li Li Li O O Li Li Li Li O O Li Li Li Li O O O O O O Nb Nb Nb Nb O O O O O O Li Li Li Li O O Li Li Li Li O O Li Li Li Li O O O O O O Nb Nb Nb Nb O O O O O O Li Li Li Li O O Li Li Li Li O O Li Li Li Li O O O O O O Nb Nb Nb Nb O O O O O O Li Li Li Li O O Li Li Li Li O O Li Li Li Li O O O O O O Nb Nb Nb Nb O O O O O O Li Li Li Li O O Li Li", "substrate_atoms": 72, "positions_from_the_learned_potential_A": [[-9.37, 0.33, 7.58], [-6.69, 2.08, 8.5], [-6.69, 5.47, 8.44], [-9.37, 3.07, 10.29], [-9.37, 6.48, 10.46], [-6.69, 0.19, 11.31], [-6.69, 4.45, 12.83], [-9.37, 2.18, 13.5], [-9.37, 7.21, 13.9], [-6.69, 1.26, 15.42], [-6.69, 6.29, 15.82], [-9.37, 4.02, 16.48], [-9.37, 8.25, 18.04], [-6.69, 2.05, 18.71], [-6.69, 5.49, 19.11], [-9.37, 2.98, 20.62], [-9.37, 6.42, 21.02], [-6.69, 0.22, 21.69], [-6.74, 4.39, 22.94], [-9.44, 2.02, 23.81], [-9.66, 7.22, 24.39], [-6.54, 1.04, 26.29], [-6.68, 6.48, 25.38], [-8.7, 4.09, 26.49], [-4.01, 0.33, 7.58], [-1.34, 2.08, 8.5], [-1.34, 5.47, 8.44], [-4.01, 3.07, 10.29], [-4.02, 6.48, 10.46], [-1.33, 0.19, 11.31], [-1.34, 4.45, 12.83], [-4.02, 2.18, 13.5], [-4.02, 7.21, 13.9], [-1.34, 1.26, 15.42], [-1.34, 6.29, 15.82], [-4.02, 4.02, 16.48], [-4.02, 8.25, 18.04], [-1.34, 2.05, 18.71], [-1.34, 5.49, 19.11], [-4.02, 2.98, 20.62], [-4.02, 6.42, 21.02], [-1.34, 0.22, 21.69], [-1.27, 4.58, 23.3], [-3.96, 2.33, 23.82], [-3.88, 7.55, 24.18], [-1.48, 1.52, 26.15], [-1.32, 6.7, 26.31], [-4.13, 4.58, 26.25], [-14.72, 0.33, 7.58], [-12.05, 2.08, 8.5], [-12.04, 5.47, 8.44], [-14.72, 3.07, 10.29], [-14.73, 6.48, 10.46], [-12.04, 0.19, 11.31], [-12.05, 4.45, 12.83], [-14.72, 2.18, 13.5], [-14.72, 7.21, 13.9], [-12.05, 1.26, 15.42], [-12.05, 6.29, 15.82], [-14.72, 4.02, 16.48], [-14.72, 8.25, 18.04], [-12.05, 2.05, 18.71], [-12.05, 5.49, 19.11], [-14.72, 2.98, 20.62], [-14.72, 6.42, 21.02], [-12.05, 0.22, 21.69], [-12.04, 4.23, 23.29], [-14.78, 2.13, 23.91], [-14.48, 7.36, 24.6], [-11.87, 1.62, 26.37], [-11.86, 5.28, 26.47], [-15.02, 4.27, 26.7], [-1.5, 4.91, 48.32], [-11.55, 7.04, 48.32], [-15.49, 0.85, 48.41], [-13.63, 2.62, 48.42], [-13.58, 5.12, 48.32], [-15.53, 6.83, 48.31], [-11.49, 2.72, 48.33], [-1.56, 0.75, 48.33], [-13.6, 7.19, 48.36], [-15.51, 4.76, 48.37], [-1.41, 2.78, 48.35], [-11.65, 0.7, 48.35], [-11.55, 4.93, 48.14], [-1.5, 7.01, 48.14], [-15.61, 2.89, 48.06], [-13.5, 0.58, 48.06], [-1.39, 7.19, 46.29], [-11.67, 4.76, 46.29], [-13.55, 0.68, 46.2], [-15.56, 2.8, 46.2], [-1.51, 0.59, 46.11], [-11.55, 2.89, 46.11], [-13.51, 4.93, 46.12], [-15.6, 7.02, 46.12], [-1.54, 2.61, 46.09], [-11.51, 0.87, 46.09], [-15.46, 4.96, 46.07], [-13.66, 6.98, 46.08], [-1.56, 5.02, 46.03], [-11.5, 6.92, 46.03], [-15.55, 0.72, 45.91], [-13.57, 2.76, 45.9], [-13.57, 0.71, 44.17], [-15.55, 2.77, 44.17], [-11.49, 5.03, 44.12], [-1.56, 6.92, 44.12], [-1.54, 0.86, 44.06], [-11.52, 2.61, 44.06], [-15.47, 6.98, 44.06], [-13.65, 4.97, 44.06], [-1.51, 2.9, 44.03], [-11.54, 0.58, 44.03], [-13.51, 7.02, 44.02], [-15.61, 4.92, 44.02], [-15.56, 0.7, 43.91], [-13.56, 2.78, 43.91], [-11.66, 7.18, 43.87], [-1.4, 4.77, 43.87], [-13.44, 2.95, 42.04], [-15.68, 0.53, 42.04], [-1.52, 4.94, 42.0], [-11.54, 7.01, 42.0], [-13.56, 4.81, 41.87], [-15.56, 7.14, 41.87], [-1.46, 0.69, 41.88], [-11.59, 2.78, 41.88], [-13.58, 6.85, 41.85], [-15.54, 5.09, 41.85], [-11.45, 0.73, 41.85], [-1.61, 2.75, 41.85], [-13.61, 0.8, 41.78], [-15.51, 2.68, 41.78], [-11.52, 4.96, 41.71], [-1.53, 6.99, 41.71], [-1.53, 4.96, 39.96], [-11.52, 6.99, 39.96], [-15.51, 0.79, 39.88], [-13.6, 2.69, 39.88], [-13.58, 5.09, 39.81], [-15.54, 6.85, 39.81], [-11.44, 2.76, 39.81], [-1.61, 0.72, 39.82], [-13.56, 7.14, 39.79], [-15.56, 4.81, 39.79], [-1.46, 2.78, 39.78], [-11.6, 0.69, 39.78], [-11.54, 4.94, 39.66], [-1.51, 7.01, 39.66], [-15.67, 2.94, 39.62], [-13.44, 0.54, 39.62], [-1.39, 7.18, 37.79], [-11.66, 4.77, 37.79], [-13.56, 0.71, 37.75], [-15.56, 2.78, 37.75], [-1.51, 0.58, 37.62], [-11.54, 2.9, 37.62], [-13.51, 4.93, 37.63], [-15.61, 7.02, 37.63], [-1.54, 2.62, 37.6], [-11.52, 0.86, 37.6], [-15.46, 4.97, 37.6], [-13.66, 6.98, 37.6], [-1.56, 5.03, 37.53], [-11.49, 6.92, 37.53], [-15.54, 0.72, 37.46], [-13.58, 2.76, 37.46], [-13.58, 0.72, 35.71], [-15.54, 2.76, 35.71], [-11.5, 5.02, 35.63], [-1.56, 6.93, 35.63], [-1.53, 0.86, 35.56], [-11.53, 2.62, 35.56], [-15.46, 6.99, 35.56], [-13.66, 4.96, 35.57], [-1.51, 2.9, 35.54], [-11.54, 0.57, 35.54], [-13.51, 7.02, 35.54], [-15.61, 4.93, 35.53], [-15.56, 0.7, 35.41], [-13.56, 2.78, 35.41], [-11.66, 7.18, 35.37], [-1.4, 4.77, 35.37], [-13.43, 2.95, 33.55], [-15.68, 0.53, 33.56], [-1.51, 4.96, 33.5], [-11.54, 7.0, 33.5], [-13.55, 4.81, 33.37], [-15.57, 7.14, 33.37], [-1.46, 0.67, 33.38], [-11.59, 2.8, 33.38], [-13.58, 6.82, 33.36], [-15.54, 5.12, 33.35], [-11.45, 0.73, 33.37], [-1.61, 2.74, 33.38], [-13.61, 0.8, 33.29], [-15.52, 2.67, 33.29], [-11.52, 4.96, 33.2], [-1.53, 7.0, 33.27], [-1.5, 5.07, 31.47], [-11.54, 6.9, 31.41], [-15.52, 0.77, 31.37], [-13.61, 2.69, 31.38], [-13.52, 5.09, 31.28], [-15.61, 6.92, 31.27], [-11.46, 2.88, 31.29], [-1.59, 0.6, 31.29], [-13.57, 7.13, 31.32], [-15.57, 4.81, 31.34], [-1.48, 2.75, 31.3], [-11.57, 0.7, 31.31], [-11.53, 4.92, 31.05], [-1.53, 7.04, 30.99], [-15.7, 2.94, 31.18], [-13.42, 0.52, 31.18], [-1.42, 7.11, 29.05], [-11.67, 4.88, 29.1], [-13.53, 0.71, 29.31], [-15.57, 2.76, 29.32], [-1.57, 0.52, 28.94], [-11.5, 2.99, 28.98], [-13.55, 4.93, 29.2], [-15.61, 7.01, 29.1], [-1.55, 2.8, 29.29], [-11.5, 0.55, 29.31], [-15.51, 5.09, 29.44], [-13.61, 7.0, 29.17], [-1.57, 4.95, 29.13], [-11.48, 6.99, 29.17], [-15.55, 0.67, 29.25], [-13.5, 2.77, 29.37], [-9.53, 4.91, 48.32], [-3.52, 7.04, 48.32], [-7.45, 0.85, 48.41], [-5.6, 2.62, 48.42], [-5.55, 5.12, 48.32], [-7.5, 6.83, 48.31], [-3.45, 2.72, 48.33], [-9.59, 0.75, 48.33], [-5.57, 7.19, 48.36], [-7.48, 4.76, 48.37], [-9.44, 2.78, 48.35], [-3.62, 0.7, 48.35], [-3.52, 4.93, 48.14], [-9.53, 7.01, 48.14], [-7.58, 2.89, 48.06], [-5.47, 0.58, 48.06], [-9.42, 7.19, 46.29], [-3.64, 4.76, 46.29], [-5.52, 0.68, 46.2], [-7.53, 2.8, 46.2], [-9.54, 0.59, 46.11], [-3.51, 2.89, 46.11], [-5.48, 4.93, 46.12], [-7.57, 7.02, 46.12], [-9.57, 2.61, 46.09], [-3.48, 0.87, 46.09], [-7.42, 4.96, 46.07], [-5.63, 6.98, 46.08], [-9.59, 5.02, 46.03], [-3.47, 6.92, 46.03], [-7.52, 0.72, 45.91], [-5.54, 2.76, 45.9], [-5.54, 0.71, 44.17], [-7.51, 2.77, 44.17], [-3.46, 5.03, 44.12], [-9.59, 6.92, 44.12], [-9.57, 0.86, 44.06], [-3.49, 2.61, 44.06], [-7.44, 6.98, 44.06], [-5.62, 4.97, 44.06], [-9.54, 2.9, 44.03], [-3.51, 0.58, 44.03], [-5.48, 7.02, 44.02], [-7.58, 4.92, 44.02], [-7.53, 0.7, 43.91], [-5.53, 2.78, 43.91], [-3.63, 7.18, 43.87], [-9.43, 4.77, 43.87], [-5.41, 2.95, 42.04], [-7.65, 0.53, 42.04], [-9.55, 4.94, 42.0], [-3.51, 7.01, 42.0], [-5.53, 4.81, 41.87], [-7.52, 7.14, 41.87], [-9.49, 0.69, 41.88], [-3.56, 2.78, 41.88], [-5.55, 6.85, 41.85], [-7.5, 5.09, 41.85], [-3.41, 0.73, 41.85], [-9.64, 2.75, 41.85], [-5.58, 0.8, 41.78], [-7.47, 2.68, 41.78], [-3.49, 4.96, 41.71], [-9.56, 6.99, 41.71], [-9.56, 4.96, 39.96], [-3.49, 6.99, 39.96], [-7.48, 0.79, 39.88], [-5.57, 2.69, 39.88], [-5.55, 5.09, 39.81], [-7.51, 6.85, 39.81], [-3.41, 2.76, 39.81], [-9.64, 0.72, 39.82], [-5.53, 7.14, 39.79], [-7.53, 4.81, 39.79], [-9.49, 2.78, 39.78], [-3.56, 0.69, 39.78], [-3.51, 4.94, 39.66], [-9.54, 7.01, 39.66], [-7.64, 2.94, 39.62], [-5.41, 0.54, 39.62], [-9.43, 7.18, 37.79], [-3.63, 4.77, 37.79], [-5.53, 0.71, 37.75], [-7.53, 2.78, 37.75], [-9.54, 0.58, 37.62], [-3.51, 2.9, 37.62], [-5.48, 4.93, 37.63], [-7.58, 7.02, 37.63], [-9.57, 2.62, 37.6], [-3.49, 0.86, 37.6], [-7.43, 4.97, 37.6], [-5.62, 6.98, 37.6], [-9.6, 5.03, 37.53], [-3.46, 6.92, 37.53], [-7.51, 0.72, 37.46], [-5.55, 2.76, 37.46], [-5.55, 0.72, 35.71], [-7.51, 2.76, 35.71], [-3.47, 5.02, 35.63], [-9.59, 6.93, 35.63], [-9.56, 0.86, 35.56], [-3.49, 2.62, 35.56], [-7.43, 6.99, 35.56], [-5.63, 4.96, 35.57], [-9.54, 2.9, 35.54], [-3.51, 0.57, 35.54], [-5.48, 7.02, 35.54], [-7.58, 4.93, 35.53], [-7.53, 0.7, 35.41], [-5.53, 2.78, 35.41], [-3.63, 7.18, 35.37], [-9.43, 4.77, 35.37], [-5.42, 2.94, 33.56], [-7.64, 0.53, 33.56], [-9.55, 4.94, 33.49], [-3.5, 7.02, 33.5], [-5.54, 4.81, 33.38], [-7.51, 7.14, 33.38], [-9.49, 0.7, 33.4], [-3.57, 2.77, 33.41], [-5.54, 6.84, 33.37], [-7.52, 5.11, 33.37], [-3.41, 0.72, 33.37], [-9.65, 2.76, 33.37], [-5.57, 0.8, 33.28], [-7.48, 2.68, 33.28], [-3.49, 4.96, 33.29], [-9.57, 6.98, 33.26], [-9.62, 4.94, 31.45], [-3.42, 7.04, 31.49], [-7.48, 0.78, 31.36], [-5.57, 2.7, 31.37], [-5.56, 5.11, 31.38], [-7.5, 6.86, 31.36], [-3.39, 2.72, 31.44], [-9.66, 0.71, 31.45], [-5.5, 7.12, 31.3], [-7.54, 4.82, 31.29], [-9.51, 2.76, 31.29], [-3.54, 0.7, 31.27], [-3.52, 4.9, 31.31], [-9.51, 7.07, 31.25], [-7.66, 2.96, 31.14], [-5.39, 0.51, 31.14], [-9.46, 7.12, 29.4], [-3.54, 4.83, 29.47], [-5.5, 0.72, 29.27], [-7.56, 2.75, 29.28], [-9.57, 0.52, 28.96], [-3.48, 2.96, 29.0], [-5.43, 4.88, 29.16], [-7.58, 7.06, 29.17], [-9.66, 2.46, 29.3], [-3.46, 0.98, 29.22], [-7.39, 5.1, 29.28], [-5.56, 6.92, 29.1], [-9.58, 5.19, 28.99], [-3.48, 6.74, 28.94], [-7.57, 0.64, 29.31], [-5.49, 2.84, 29.3]], "relaxed_positions_A": [[-9.37, 0.33, 7.58], [-6.69, 2.08, 8.5], [-6.69, 5.47, 8.44], [-9.37, 3.07, 10.29], [-9.37, 6.48, 10.46], [-6.69, 0.19, 11.31], [-6.69, 4.45, 12.83], [-9.37, 2.18, 13.5], [-9.37, 7.21, 13.9], [-6.69, 1.26, 15.42], [-6.69, 6.29, 15.82], [-9.37, 4.02, 16.48], [-9.37, 8.25, 18.04], [-6.69, 2.05, 18.71], [-6.69, 5.49, 19.11], [-9.37, 2.98, 20.62], [-9.37, 6.42, 21.02], [-6.69, 0.22, 21.69], [-6.72, 4.43, 22.92], [-9.41, 2.04, 23.86], [-9.62, 7.23, 24.37], [-6.51, 1.13, 26.16], [-6.65, 6.48, 25.49], [-8.7, 4.1, 26.48], [-4.01, 0.33, 7.58], [-1.34, 2.08, 8.5], [-1.34, 5.47, 8.44], [-4.01, 3.07, 10.29], [-4.02, 6.48, 10.46], [-1.33, 0.19, 11.31], [-1.34, 4.45, 12.83], [-4.02, 2.18, 13.5], [-4.02, 7.21, 13.9], [-1.34, 1.26, 15.42], [-1.34, 6.29, 15.82], [-4.02, 4.02, 16.48], [-4.02, 8.25, 18.04], [-1.34, 2.05, 18.71], [-1.34, 5.49, 19.11], [-4.02, 2.98, 20.62], [-4.02, 6.42, 21.02], [-1.34, 0.22, 21.69], [-1.29, 4.57, 23.2], [-3.96, 2.31, 23.85], [-3.87, 7.52, 24.16], [-1.47, 1.54, 26.11], [-1.33, 6.72, 26.38], [-4.09, 4.58, 26.25], [-14.72, 0.33, 7.58], [-12.05, 2.08, 8.5], [-12.04, 5.47, 8.44], [-14.72, 3.07, 10.29], [-14.73, 6.48, 10.46], [-12.04, 0.19, 11.31], [-12.05, 4.45, 12.83], [-14.72, 2.18, 13.5], [-14.72, 7.21, 13.9], [-12.05, 1.26, 15.42], [-12.05, 6.29, 15.82], [-14.72, 4.02, 16.48], [-14.72, 8.25, 18.04], [-12.05, 2.05, 18.71], [-12.05, 5.49, 19.11], [-14.72, 2.98, 20.62], [-14.72, 6.42, 21.02], [-12.05, 0.22, 21.69], [-12.02, 4.29, 23.22], [-14.75, 2.16, 23.97], [-14.51, 7.36, 24.52], [-11.91, 1.69, 26.26], [-11.85, 5.3, 26.51], [-15.03, 4.31, 26.68], [-1.51, 4.91, 48.34], [-11.56, 7.04, 48.34], [-15.49, 0.85, 48.43], [-13.64, 2.61, 48.45], [-13.59, 5.12, 48.34], [-15.54, 6.82, 48.33], [-11.49, 2.72, 48.35], [-1.57, 0.75, 48.35], [-13.61, 7.18, 48.38], [-15.52, 4.76, 48.39], [-1.41, 2.77, 48.37], [-11.65, 0.7, 48.37], [-11.56, 4.93, 48.16], [-1.51, 7.0, 48.16], [-15.62, 2.89, 48.08], [-13.51, 0.58, 48.08], [-1.39, 7.18, 46.31], [-11.67, 4.76, 46.31], [-13.56, 0.67, 46.23], [-15.57, 2.8, 46.23], [-1.52, 0.58, 46.13], [-11.55, 2.89, 46.13], [-13.52, 4.92, 46.14], [-15.61, 7.01, 46.14], [-1.55, 2.61, 46.11], [-11.52, 0.86, 46.11], [-15.46, 4.96, 46.09], [-13.67, 6.98, 46.1], [-1.56, 5.02, 46.05], [-11.5, 6.92, 46.05], [-15.55, 0.71, 45.93], [-13.57, 2.76, 45.92], [-13.58, 0.71, 44.19], [-15.55, 2.76, 44.19], [-11.5, 5.03, 44.14], [-1.57, 6.91, 44.14], [-1.54, 0.86, 44.08], [-11.52, 2.61, 44.08], [-15.47, 6.97, 44.08], [-13.65, 4.96, 44.08], [-1.52, 2.9, 44.05], [-11.55, 0.57, 44.06], [-13.52, 7.02, 44.04], [-15.61, 4.92, 44.04], [-15.56, 0.7, 43.93], [-13.57, 2.77, 43.93], [-11.66, 7.17, 43.89], [-1.4, 4.77, 43.89], [-13.45, 2.94, 42.06], [-15.68, 0.53, 42.06], [-1.52, 4.94, 42.02], [-11.55, 7.01, 42.02], [-13.57, 4.81, 41.89], [-15.56, 7.13, 41.89], [-1.47, 0.69, 41.9], [-11.6, 2.78, 41.9], [-13.59, 6.85, 41.87], [-15.54, 5.09, 41.87], [-11.45, 0.73, 41.87], [-1.61, 2.74, 41.87], [-13.62, 0.79, 41.8], [-15.51, 2.68, 41.8], [-11.53, 4.95, 41.73], [-1.54, 6.99, 41.73], [-1.54, 4.95, 39.98], [-11.53, 6.99, 39.98], [-15.52, 0.78, 39.9], [-13.61, 2.69, 39.9], [-13.58, 5.09, 39.83], [-15.55, 6.85, 39.83], [-11.45, 2.75, 39.83], [-1.62, 0.72, 39.84], [-13.57, 7.14, 39.81], [-15.56, 4.81, 39.81], [-1.47, 2.78, 39.8], [-11.6, 0.69, 39.8], [-11.55, 4.93, 39.68], [-1.52, 7.01, 39.68], [-15.68, 2.94, 39.64], [-13.45, 0.53, 39.64], [-1.4, 7.18, 37.81], [-11.67, 4.77, 37.81], [-13.57, 0.7, 37.77], [-15.56, 2.77, 37.77], [-1.52, 0.57, 37.64], [-11.55, 2.9, 37.64], [-13.51, 4.92, 37.65], [-15.62, 7.01, 37.65], [-1.54, 2.62, 37.62], [-11.53, 0.86, 37.62], [-15.47, 4.96, 37.62], [-13.66, 6.98, 37.62], [-1.57, 5.03, 37.55], [-11.5, 6.91, 37.55], [-15.54, 0.72, 37.48], [-13.58, 2.75, 37.48], [-13.59, 0.72, 35.73], [-15.54, 2.75, 35.73], [-11.51, 5.02, 35.65], [-1.56, 6.92, 35.65], [-1.54, 0.86, 35.58], [-11.53, 2.62, 35.58], [-15.46, 6.99, 35.59], [-13.66, 4.95, 35.59], [-1.52, 2.9, 35.56], [-11.55, 0.57, 35.56], [-13.51, 7.02, 35.56], [-15.62, 4.92, 35.55], [-15.56, 0.7, 35.43], [-13.57, 2.77, 35.43], [-11.66, 7.17, 35.39], [-1.4, 4.77, 35.39], [-13.44, 2.95, 33.57], [-15.69, 0.52, 33.57], [-1.52, 4.95, 33.53], [-11.55, 7.0, 33.52], [-13.56, 4.81, 33.39], [-15.57, 7.13, 33.38], [-1.47, 0.67, 33.4], [-11.6, 2.79, 33.4], [-13.58, 6.82, 33.35], [-15.54, 5.13, 33.35], [-11.45, 0.72, 33.37], [-1.62, 2.74, 33.38], [-13.61, 0.79, 33.31], [-15.52, 2.67, 33.31], [-11.53, 4.96, 33.15], [-1.54, 7.0, 33.2], [-1.5, 5.06, 31.43], [-11.55, 6.9, 31.36], [-15.53, 0.77, 31.39], [-13.61, 2.69, 31.39], [-13.52, 5.08, 31.26], [-15.63, 6.93, 31.25], [-11.47, 2.89, 31.26], [-1.6, 0.58, 31.24], [-13.58, 7.13, 31.33], [-15.58, 4.8, 31.36], [-1.49, 2.75, 31.31], [-11.58, 0.7, 31.31], [-11.54, 4.92, 31.06], [-1.54, 7.04, 31.0], [-15.71, 2.93, 31.19], [-13.43, 0.52, 31.19], [-1.43, 7.1, 29.02], [-11.68, 4.88, 29.07], [-13.54, 0.71, 29.32], [-15.58, 2.76, 29.32], [-1.57, 0.52, 28.97], [-11.51, 2.98, 29.0], [-13.56, 4.92, 29.21], [-15.61, 7.01, 29.13], [-1.56, 2.8, 29.27], [-11.52, 0.57, 29.28], [-15.52, 5.06, 29.44], [-13.63, 7.0, 29.18], [-1.58, 4.95, 29.16], [-11.5, 6.99, 29.22], [-15.57, 0.67, 29.24], [-13.51, 2.78, 29.36], [-9.54, 4.91, 48.34], [-3.53, 7.04, 48.34], [-7.46, 0.85, 48.43], [-5.61, 2.61, 48.45], [-5.56, 5.12, 48.34], [-7.51, 6.82, 48.33], [-3.46, 2.72, 48.35], [-9.6, 0.75, 48.35], [-5.58, 7.18, 48.38], [-7.49, 4.76, 48.39], [-9.44, 2.77, 48.37], [-3.62, 0.7, 48.37], [-3.53, 4.93, 48.16], [-9.54, 7.0, 48.16], [-7.58, 2.89, 48.08], [-5.48, 0.58, 48.08], [-9.42, 7.18, 46.31], [-3.64, 4.76, 46.31], [-5.53, 0.67, 46.23], [-7.54, 2.8, 46.23], [-9.55, 0.58, 46.13], [-3.52, 2.89, 46.13], [-5.49, 4.92, 46.14], [-7.58, 7.01, 46.14], [-9.58, 2.61, 46.11], [-3.49, 0.86, 46.11], [-7.43, 4.96, 46.09], [-5.63, 6.98, 46.1], [-9.59, 5.02, 46.05], [-3.47, 6.92, 46.05], [-7.52, 0.71, 45.93], [-5.54, 2.76, 45.92], [-5.55, 0.71, 44.19], [-7.52, 2.76, 44.19], [-3.47, 5.03, 44.14], [-9.6, 6.91, 44.14], [-9.57, 0.86, 44.08], [-3.49, 2.61, 44.08], [-7.44, 6.97, 44.08], [-5.62, 4.96, 44.08], [-9.55, 2.9, 44.05], [-3.52, 0.57, 44.06], [-5.48, 7.02, 44.04], [-7.58, 4.92, 44.04], [-7.53, 0.7, 43.93], [-5.53, 2.77, 43.93], [-3.63, 7.17, 43.89], [-9.43, 4.77, 43.89], [-5.42, 2.94, 42.06], [-7.65, 0.53, 42.06], [-9.55, 4.94, 42.02], [-3.52, 7.01, 42.02], [-5.54, 4.81, 41.89], [-7.53, 7.13, 41.89], [-9.5, 0.69, 41.9], [-3.57, 2.78, 41.9], [-5.56, 6.85, 41.87], [-7.51, 5.09, 41.87], [-3.42, 0.73, 41.87], [-9.65, 2.74, 41.87], [-5.59, 0.79, 41.8], [-7.48, 2.68, 41.8], [-3.5, 4.95, 41.73], [-9.57, 6.99, 41.73], [-9.57, 4.95, 39.98], [-3.5, 6.99, 39.98], [-7.49, 0.78, 39.9], [-5.58, 2.69, 39.9], [-5.55, 5.09, 39.83], [-7.52, 6.85, 39.83], [-3.42, 2.75, 39.83], [-9.65, 0.72, 39.84], [-5.53, 7.14, 39.81], [-7.53, 4.81, 39.81], [-9.5, 2.78, 39.8], [-3.57, 0.69, 39.8], [-3.52, 4.93, 39.68], [-9.55, 7.01, 39.68], [-7.65, 2.94, 39.64], [-5.42, 0.53, 39.64], [-9.43, 7.18, 37.81], [-3.64, 4.77, 37.81], [-5.54, 0.7, 37.77], [-7.53, 2.77, 37.77], [-9.55, 0.57, 37.64], [-3.52, 2.9, 37.64], [-5.48, 4.92, 37.65], [-7.58, 7.01, 37.65], [-9.57, 2.62, 37.62], [-3.49, 0.86, 37.62], [-7.44, 4.96, 37.62], [-5.63, 6.98, 37.62], [-9.6, 5.03, 37.55], [-3.47, 6.91, 37.55], [-7.51, 0.72, 37.48], [-5.55, 2.75, 37.48], [-5.55, 0.72, 35.73], [-7.51, 2.75, 35.73], [-3.47, 5.02, 35.65], [-9.59, 6.92, 35.65], [-9.57, 0.86, 35.58], [-3.5, 2.62, 35.58], [-7.43, 6.99, 35.59], [-5.63, 4.95, 35.59], [-9.55, 2.9, 35.56], [-3.52, 0.57, 35.56], [-5.48, 7.02, 35.56], [-7.59, 4.92, 35.55], [-7.53, 0.7, 35.43], [-5.53, 2.77, 35.43], [-3.63, 7.17, 35.39], [-9.43, 4.77, 35.39], [-5.43, 2.94, 33.57], [-7.64, 0.53, 33.57], [-9.55, 4.93, 33.52], [-3.51, 7.01, 33.52], [-5.55, 4.8, 33.4], [-7.52, 7.14, 33.4], [-9.49, 0.7, 33.42], [-3.58, 2.77, 33.42], [-5.54, 6.84, 33.37], [-7.53, 5.11, 33.36], [-3.42, 0.72, 33.37], [-9.65, 2.76, 33.37], [-5.58, 0.79, 33.29], [-7.49, 2.68, 33.29], [-3.5, 4.95, 33.28], [-9.58, 6.98, 33.25], [-9.63, 4.94, 31.41], [-3.44, 7.03, 31.46], [-7.49, 0.78, 31.38], [-5.58, 2.69, 31.38], [-5.57, 5.1, 31.36], [-7.5, 6.88, 31.33], [-3.41, 2.72, 31.44], [-9.67, 0.71, 31.44], [-5.51, 7.12, 31.33], [-7.55, 4.82, 31.31], [-9.51, 2.76, 31.29], [-3.56, 0.7, 31.28], [-3.53, 4.9, 31.31], [-9.52, 7.07, 31.26], [-7.66, 2.95, 31.14], [-5.41, 0.51, 31.13], [-9.48, 7.12, 29.41], [-3.56, 4.83, 29.47], [-5.51, 0.72, 29.28], [-7.56, 2.75, 29.28], [-9.59, 0.52, 28.97], [-3.49, 2.96, 29.0], [-5.45, 4.88, 29.17], [-7.59, 7.06, 29.21], [-9.67, 2.45, 29.29], [-3.46, 0.98, 29.21], [-7.4, 5.09, 29.27], [-5.59, 6.93, 28.99], [-9.59, 5.18, 29.01], [-3.49, 6.74, 28.95], [-7.58, 0.64, 29.27], [-5.5, 2.83, 29.27]], "largest_force_eV_per_A": 0.026}, "run_times": ["structure search with the learned potential PET-MAD and D3 (392 atoms): 1,530 s on 16 vCPUs (AMD EPYC).", "r²SCAN+rVV10 potentials and edges of a bulk crystal in our DFT code, 2 runs (12 to 32 atoms): 9 to 11 s each on 16 vCPUs (AMD EPYC).", "HSE06 band edges of a bulk crystal in our DFT code (12 atoms): 7 s on 16 vCPUs (AMD EPYC).", "HSE06 band edges of a bulk crystal in our DFT code (32 atoms): 17 s on 60 vCPUs (AMD EPYC).", "r²SCAN+rVV10 relaxation of a slab in our DFT code, 3 runs (72 to 392 atoms): 111 to 1,795 s each on 16 vCPUs (AMD EPYC, Intel Xeon).", "r²SCAN+rVV10 single point of a slab in our DFT code (392 atoms): 368 s on 60 vCPUs (Intel Xeon).", "r²SCAN+rVV10 single point of a slab in our DFT code, 2 runs (72 to 320 atoms): 139 to 297 s each on 16 vCPUs (AMD EPYC, Intel Xeon)."]}